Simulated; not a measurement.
{"formula": "Zr8Pd3Cu", "space_group": "P4/mmm", "property": "plasma frequency and Fermi velocity", "method": {"name": "r²SCAN", "program": "The DFT code and BoltzTraP2 26.3.1", "known_error": "In our tests on 28 metals, its plasma frequencies missed the measured ones by 13% in the median and were mostly too high, most of all in the magnets Fe and FeSn, at 1.7 and 2.6 times the measured."}, "notes": ["BoltzTraP2 interpolated the bands from 240 irreducible k-points. The sums over the Fermi surface are at 300 K, without spin–orbit coupling. The plasma frequency is Drude's, unscreened. All electrons are taken to have one mean free path λ, which isn't calculated. Correlations that make electrons heavier are left out."], "values": {"plasma_frequency_eV": 3.78, "rms_fermi_velocity_1e5_m_per_s": 4.25, "resistivity_times_mean_free_path_1e-16_ohm_m2": 15.9, "lowest_plasma_frequency_eV": 2.87, "highest_plasma_frequency_eV": 4.16, "resistivity_times_mean_free_path_along_best_axis_1e-16_ohm_m2": 13.5, "resistivity_times_mean_free_path_along_worst_axis_1e-16_ohm_m2": 24.4}, "structure": {"cell": {"a": 3.303, "c": 21.845}, "sites": [["Zr", "2g", 0, 0, 0.1721], ["Zr", "2g", 0, 0, 0.3291], ["Zr", "2h", 0.5, 0.5, 0.0784], ["Zr", "2h", 0.5, 0.5, 0.4236], ["Pd", "1a", 0, 0, 0], ["Pd", "2h", 0.5, 0.5, 0.2505], ["Cu", "1b", 0, 0, 0.5]], "relaxed_in": "r²SCAN", "starting_structure": "a guess, made by putting other elements into another crystal's structure, and relaxing or resizing it with learned potentials"}, "ground_state": {"method": "r²SCAN", "program": "dft", "energy_above_hull_meV_per_atom": 3, "magnetic_order": "none"}, "notes_on_the_results": {"notes": ["The plasma frequency is 4.16 eV in the ab plane and 2.87 along c, with a root mean square of 3.78. On their own k-mesh, these sums have 0.60 states per eV and atom at the Fermi level.", "The resistivity times λ is 13.5 × 10⁻¹⁶ Ω m² in the ab plane and 24.4 along c, with a harmonic mean of 15.9."]}, "run_times": {"this_property": ["r²SCAN single point with band energies (12 atoms, 196 k-points, bands at 56 k-points): 24 s on 4 vCPUs (AMD EPYC).", "r²SCAN single point with band energies, 4 runs (12 atoms, 196 k-points): from 12 s (bands at 108 k-points) to 33 s (bands at 320 k-points) on 16 vCPUs (AMD EPYC), summing to 95 s.", "BoltzTraP2, band interpolation and Boltzmann transport, 3 runs (12 atoms, 9 bands): from 3 s (240 irreducible k-points) to 5 s (56 irreducible k-points) on 4 vCPUs (AMD EPYC), summing to 12 s.", "Together these used 28 vCPU-minutes."]}}